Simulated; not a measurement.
{"formula": "SrY2Ga2", "space_group": "P4/mbm", "property": "Bader charges", "method": {"name": "r²SCAN, with Bader's analysis of the density", "program": "our DFT code", "known_error": "In our tests on over 100 crystals, our DFT code's and VASP's mean charges of an element differed by 0.01 e in the median, and by about 0.3 e at most, in perchlorates, where our DFT code's match a calculation with all the electrons."}, "notes": ["A Bader charge is not an oxidation state: in a salt it's usually smaller, and in an alloy it also counts how the atoms share the space.", "Our own script averages the atoms' charges, and gives any maximum of the density on a bond between two like atoms of a non-metal or metalloid to those atoms.", "Electrons between the atoms, as in an electride, count as an atom's unless the density has a maximum there.", "The remaining notes are on the crystal's structure and ground state.", "r²SCAN can give a metal moments that are too large, or that the real one lacks, and can choose the wrong order."], "structure": {"cell": {"a": 8.184, "c": 4.059}, "sites": [["Y", "4g", 0.1728, 0.6728, 0], ["Sr", "2b", 0, 0, 0.5], ["Ga", "4h", 0.3837, 0.8837, 0.5]], "relaxed_in": "r²SCAN", "starting_structure": "a guess, made by putting other elements into a known structure and scaling its cell"}, "values": {"mean_charges_e": {"Sr": 1.02, "Y": 1.36, "Ga": -1.87}, "mean_basin_volumes_Å3": {"Y": 21.3, "Sr": 22.6, "Ga": 35.4}}, "ground_state": {"method": "r²SCAN", "program": "our DFT code", "energy_above_hull_meV_per_atom": 172, "magnetic_order": "antiferromagnetic"}, "run_times": {"this_property": ["Our DFT code, r²SCAN single point with Bader charges, 2 runs (20 atoms, 192 k-points, spin-polarised): 53 s to 2.8 min each on 16 vCPUs (Intel Xeon)."]}}